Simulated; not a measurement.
{"material": "Pnma Pt₂Ge₃(100) on R-3m Tl₂O(0001)", "family": "metals on semiconductors and insulators", "design": {"substrate": "Tl2O", "film": "Pt2Ge3", "fit": 1}, "method": "One abrupt interface between two stoichiometric slabs in vacuum, at 0 K, with the film strained to the substrate. Indices are on the axes of each space group's standard setting. Each crystal was relaxed beforehand in r²SCAN+rVV10 in VASP. The learned potential PET-MAD ranked its faces and endings, and with D3 chose the arrangement, and but for magnetic metals and some other magnets set the film's thinning and inner displacements and each slab's far face, which DFT holds as they are. r²SCAN+rVV10 in our DFT code (PAW, 480 eV, dipole correction) relaxed up to 6 Å on each side of the interface, and the same atoms of each slab alone, for up to three pairs of endings. The values are those of the pair with the highest work of separation less the cost of its two cuts, which is the potential's less what the bare slabs gain in DFT. Band edges are those of the unstrained bulk crystals in HSE06, plus any spin–orbit shift from r²SCAN in VASP, lined up by the atoms' potentials in each slab's middle, and followed to the interface along any field there.", "check_against_measurements": {"summary": "The barriers were compared with published measurements on 249 pairs, whatever face was measured and with a pair's two barriers related by its measured gap, and were 0.45 eV off for electrons and 0.53 for holes (root mean square), with the largest misses on wide gaps. Their differences between two substrates under one metal beat predicting none, though for electrons only narrowly without the gaps of over 5 eV, but those between two metals on one substrate didn't: they were 0.44 eV off against 0.38, though 70% of those measured at 0.2 eV or more had the right sign. The works were compared with those of 62 pairs, mostly from liquid drops on ceramics or glass and then raised by 28% (the median by which the solid metals' calculated surface energies exceed their liquids' measured surface tensions), and were 0.76 J/m² too high on average, most of all on nitrides, SiC and diamond, and their differences were worse than predicting none (1.04 against 0.54 J/m²). The dipole is unchecked. Where two metals' barriers were calculated to differ by 0.65 eV or more, the measured difference was typically a third of that, so a ranking of metals is the calculation's, and may not hold in real contacts. The 25 electron barriers that were calculated at 0.6 eV or less, with 1.5 eV or more for holes, were 0.5 eV too low on average. About a fifth of the library was added after this comparison: most of its magnets, ordered alloys and semimetals, every crystal of over 24 atoms, and those with Pr, Nd or a noble gas. Eleven electron barriers with those metals, seven of them Cr's, were then 0.77 eV off, or 0.43 without Cr on BN, which was 2.2 eV too low. Three more were stopped unfinished.", "properties": {"electron barrier": {"bar": "missed, with an error in a change of substrate of 0.63 eV, against a bar of 0.40 and 1.31 for predicting no change", "least_change_taken_as_resolved": "0.65 eV"}, "hole barrier": {"bar": "missed, with an error in a change of substrate of 0.80 eV, against a bar of 0.40 and 1.71 for predicting no change", "least_change_taken_as_resolved": "0.8 eV"}}, "failed": {"a barrier's change between two metals on one substrate": "an error of 0.44 eV, against a bar of 0.40 and 0.38 for predicting no change", "work of separation": "an error in a change of 1.04 J/m², against a bar of 0.45 and 0.54 for predicting no change"}}, "known_limit": "Against measurements of liquid metals on crystals with a gap, this method's works of separation did worse than predicting no change. They are those of ideal, clean faces, and can be many times the measured ones, above all on diamond, SiC and nitrides. Our DFT code often warns that a k-mesh, which is shifted off Γ, lacks the crystal's symmetry. For 107 bulk crystals with that warning, the HSE06 gaps were within 0.1 eV of VASP's. Its effect on the slabs is untested.", "warnings": ["Nothing tests how far the two crystals would react in time, or whether this interface could be grown. Other faces, endings or oxygen contents can give very different values."], "caution": "Some of these results are doubtful; see the notes after them.", "substrate": {"formula": "Tl2O", "space_group": "R-3m", "lattice_lengths_A": [3.512, 3.512, 38.201], "face": "(0001)", "cells_in_the_ending": 1, "outer_planes_before_relaxing": "Tl, O at 1.5 Å", "on_the_relaxed_bare_face": "each element's outermost atom lies at a depth of 0.0 Å for Tl and 1.5 Å for O", "hse06_gap_eV": 0.96, "r2scan_rvv10_gap_without_spin_orbit_coupling_eV": 0.79, "spin_orbit_coupling_included": true, "bare_ionisation_energy_eV": 5.11, "bare_electron_affinity_eV": 4.15}, "film": {"formula": "Pt2Ge3", "space_group": "Pnma", "lattice_lengths_A": [16.372, 3.434, 6.205], "face": "(100)", "cells_in_the_ending": 1, "outer_planes_before_relaxing": "Pt, Ge at 1.0 Å, Ge at 1.6 Å, Pt at 2.6 Å", "on_the_relaxed_bare_face": "each element's outermost atom lies at a depth of 0.0 Å for Pt and 0.7 Å for Ge", "note": "The lattice lengths are the unstrained crystal's, and the bare levels the strained film's.", "bare_work_function_eV": 4.7}, "fit": "1 cell of Pt₂Ge₃(100) on 2 of Tl₂O(0001), with [010] along [1-210], in 21.4 Å² and 44 atoms; the film is strained by +2.3% and −1.9% in the plane and +0.1% along its normal", "values": {"electron_barrier_eV": -0.25, "hole_barrier_eV": 1.21, "work_of_separation_J_per_m2": 1.33, "shortest_distance_across_A": 2.82, "interface_dipole_eV": 0.8}, "standard_errors": {"work_of_separation_J_per_m2": 0.01, "electron_barrier_eV": 0.25, "hole_barrier_eV": 0.25, "interface_dipole_eV": 0.25, "shortest_distance_across_A": 0.02}, "definitions": {"electron_barrier_eV": "The substrate's conduction edge less the Fermi level.", "hole_barrier_eV": "The Fermi level less the substrate's valence edge.", "work_of_separation_J_per_m2": "The energy to part the interface into two relaxed slabs, with the film still strained.", "shortest_distance_across_A": "The shortest distance between an atom of the substrate and one of the film.", "interface_dipole_eV": "How far joining raises the film's levels against the substrate's, from where a common vacuum level puts them.", "standard_errors": "Rough allowances for tied endings, a field in a slab, charge in r²SCAN's bands or a semimetal's gap on the k-mesh. They aren't statistical, and leave out the method's own error."}, "search": ["the learned potential PET-MAD, with D3's dispersion, relaxed 64 placings of 4 pairs of endings, and has a work of separation of 1.16 J/m² for this one", "Tl₂O ends, before relaxing and in one cell of its face, in Tl, O at 1.5 Å", "Pt₂Ge₃ ends, before relaxing and in one cell of its face, in Pt, Ge at 1.0 Å, Ge at 1.6 Å, Pt at 2.6 Å"], "other_endings": ["in the same DFT with Tl₂O ending in another arrangement of the same planes, which ranks 0.03 J/m² behind: electron barrier −0.34 eV, hole barrier 1.30 eV, dipole +0.92 eV and work of separation 1.31 J/m², with a bare ionisation energy of 5.09 eV for Tl₂O and Pt–Tl nearest across (its joined cell's furthest atom, of Tl, moved 0.92 Å; less sure, for charge in r²SCAN's own bands and a negative barrier)", "in the same DFT with Pt₂Ge₃ ending in Ge, Ge at 0.7 Å, Pt₂ at 1.8 Å, Ge at 3.0 Å, which ranks 0.62 J/m² behind: electron barrier −0.09 eV, hole barrier 1.05 eV, dipole +0.76 eV and work of separation 0.70 J/m², with a bare work function of 4.82 eV for Pt₂Ge₃ and Ge–Tl nearest across (its joined cell's furthest atom, of O, moved 0.13 Å; less sure, for charge in r²SCAN's own bands and a negative barrier)", "another pair of endings ties with the first, in this ranking or in the potential's alone, so its values could have come first"], "bonding": "shortest distance across 2.82 Å (Pt–Tl, the film's atom first); contacts within 1.17 times their covalent radii and 0.7 Å of both atoms' shortest: Pt–Tl 14.0 per nm² at 2.82–2.83 Å, Ge–Tl 4.7 per nm² at 3.06 Å", "structure": {"cell_A": [[3.512, 0.0, 0.0], [0.0, 6.084, 0.0], [0.0, 0.0, 53.76]], "symbols": "Tl O Tl Tl O Tl Tl O Tl Tl O Tl Tl O Tl Tl O Tl Tl O Tl Tl O Tl Ge Ge Pt Pt Ge Ge Pt Ge Ge Pt Ge Ge Pt Pt Ge Ge Pt Ge Ge Pt", "substrate_atoms": 24, "positions_from_the_learned_potential_A": [[1.76, 1.01, 7.23], [1.75, 3.04, 8.74], [3.51, 2.03, 10.26], [1.76, 3.04, 13.6], [0.0, 2.03, 15.11], [1.76, 1.01, 16.62], [0.0, 0.0, 19.97], [3.51, 2.03, 21.48], [1.76, 1.01, 22.99], [0.0, 1.89, 26.34], [1.76, 1.12, 28.2], [1.76, 3.31, 29.11], [3.51, 4.05, 7.23], [3.51, 6.08, 8.74], [1.76, 5.07, 10.26], [3.51, 6.08, 13.6], [1.76, 5.07, 15.11], [3.51, 4.06, 16.62], [1.76, 3.04, 19.97], [1.76, 5.07, 21.48], [0.0, 4.06, 22.99], [1.76, 5.12, 26.21], [0.0, 3.94, 27.55], [0.01, 0.33, 29.65], [0.0, 0.29, 46.53], [1.76, 3.24, 45.84], [1.76, 0.91, 44.79], [0.0, 4.62, 44.65], [0.0, 2.38, 43.58], [1.75, 5.25, 42.92], [1.75, 1.51, 41.92], [1.75, 3.78, 40.9], [3.51, 0.73, 40.35], [3.51, 4.55, 39.32], [3.51, 2.2, 38.34], [1.75, 5.41, 37.69], [1.76, 1.58, 36.64], [3.51, 3.97, 36.43], [3.51, 0.15, 35.38], [1.75, 3.36, 34.74], [1.75, 1.03, 33.74], [1.75, 4.84, 32.74], [3.51, 1.86, 32.23], [3.51, 4.07, 31.23]], "relaxed_positions_A": [[1.76, 1.01, 7.23], [1.75, 3.04, 8.74], [3.51, 2.03, 10.26], [1.76, 3.04, 13.6], [0.0, 2.03, 15.11], [1.76, 1.01, 16.62], [0.0, 0.0, 19.97], [3.51, 2.03, 21.48], [1.76, 1.01, 22.99], [0.0, 1.96, 26.31], [1.76, 1.13, 28.12], [1.76, 3.28, 29.15], [3.51, 4.05, 7.23], [3.51, 6.08, 8.74], [1.76, 5.07, 10.26], [3.51, 6.08, 13.6], [1.76, 5.07, 15.11], [3.51, 4.06, 16.62], [1.76, 3.04, 19.97], [1.76, 5.07, 21.48], [0.0, 4.06, 22.99], [1.76, 5.18, 26.28], [0.0, 3.97, 27.61], [0.0, 0.3, 29.6], [0.0, 0.28, 46.48], [1.76, 3.23, 45.79], [1.76, 0.9, 44.74], [0.0, 4.62, 44.6], [0.0, 2.37, 43.53], [1.75, 5.24, 42.87], [1.75, 1.5, 41.87], [1.75, 3.77, 40.85], [3.51, 0.73, 40.3], [3.51, 4.54, 39.27], [3.51, 2.19, 38.29], [1.75, 5.4, 37.64], [1.76, 1.57, 36.59], [3.51, 3.96, 36.38], [3.51, 0.13, 35.33], [1.75, 3.35, 34.68], [1.75, 1.01, 33.68], [1.75, 4.85, 32.7], [3.51, 1.88, 32.22], [3.51, 4.06, 31.21]], "largest_force_eV_per_A": 0.01}, "notes_on_the_results": {"warnings": ["The Fermi level has reached r²SCAN's own conduction band, whose carriers hold it back, so the barriers are less sure. The edges are read just behind the relaxed atoms.", "A negative barrier's size isn't reliable, since the edges were corrected after the charge had settled, and the k-mesh misses the band's extremum. It means that there is little or no barrier, and that the other is about the gap."]}, "run_times": ["structure search with the learned potential PET-MAD and D3 (44 atoms): 83 s on 16 vCPUs (AMD EPYC).", "r²SCAN+rVV10 potentials and edges of a bulk crystal in our DFT code (6 atoms): 14 s on 16 vCPUs (Intel Xeon).", "HSE06 band edges of a bulk crystal in our DFT code (6 atoms): 8 s on 16 vCPUs (AMD EPYC).", "r²SCAN+rVV10 relaxation of a slab in our DFT code, 7 runs (20 to 44 atoms): 27 to 291 s each on 16 vCPUs (AMD EPYC, Intel Xeon).", "r²SCAN+rVV10 single point of a slab in our DFT code, 7 runs (20 to 44 atoms): 33 to 215 s each on 16 vCPUs (AMD EPYC, Intel Xeon)."]}